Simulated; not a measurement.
{"formula": "Ge2S3", "space_group": "Pnma", "property": "Bader charges", "method": {"name": "r²SCAN+rVV10, with Bader's analysis of the density", "program": "our DFT code", "known_error": "In our tests on over 100 crystals, our DFT code's and VASP's mean charges of an element differed by 0.01 e in the median, and by about 0.3 e at most, in perchlorates, where our DFT code's match a calculation with all the electrons."}, "notes": ["Sites are numbered by element in the order of the structure's list, and are given only where an element's atoms differ by 0.05 e or more.", "A Bader charge is not an oxidation state: in a salt it's usually smaller, and in an alloy it also counts how the atoms share the space.", "Our own script averages the atoms' charges, and gives any maximum of the density on a bond between two like atoms of a non-metal or metalloid to those atoms."], "caution": "The crystal's structure or ground state is in some doubt; see the notes after the results.", "values": {"mean_charges_e": {"Ge": 1.16, "S": -0.78}, "charges_of_unlike_sites_e": {"Ge1": 0.88, "Ge2": 1.45}, "mean_basin_volumes_Å3": {"Ge": 15.3, "S": 24.3}}, "structure": {"cell": {"a": 8.741, "b": 3.472, "c": 13.639}, "sites": [["Ge", "4c", 0.0546, 0.25, 0.1631], ["Ge", "4c", 0.1523, 0.25, 0.5518], ["S", "4c", 0.025, 0.25, 0.3962], ["S", "4c", 0.1759, 0.25, -0.0011], ["S", "4c", 0.2664, 0.25, 0.709]], "relaxed_in": "r²SCAN+rVV10", "starting_structure": "a guess, made by putting other elements into another crystal's structure, and relaxing or resizing it with learned potentials"}, "ground_state": {"method": "r²SCAN+rVV10", "program": "our DFT code", "energy_above_hull_meV_per_atom": 83, "magnetic_order": "none"}, "notes_on_the_results": {"notes": ["The remaining notes are on the crystal's structure and ground state.", "At its size, the gap in r²SCAN+rVV10 is typically 20 to 40% too narrow, by our tests, and can be under half the real one."]}, "run_times": {"this_property": ["Our DFT code, r²SCAN+rVV10 single point with Bader charges (20 atoms, 96 k-points): 15 s on 16 vCPUs (AMD EPYC)."]}}